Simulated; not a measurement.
{"material": "I-42d CaGeN₂(100) on C2/c Nb₂O₅(100)", "family": "junctions of semiconductors and insulators", "design": {"substrate": "Nb2O5", "film": "CaGeN2", "fit": 1}, "method": "One abrupt interface between two stoichiometric slabs in vacuum, at 0 K, with the film strained to the substrate. Indices are on the axes of each space group's standard setting. Each crystal was relaxed beforehand in r²SCAN+rVV10 in VASP. The learned potential PET-MAD ranked its faces and endings, and with D3 chose the arrangement, and but for magnetic metals and some other magnets set the film's thinning and inner displacements and each slab's far face, which DFT holds as they are. r²SCAN+rVV10 in our DFT code (PAW, 480 eV, dipole correction) relaxed up to 6 Å on each side of the interface, and the same atoms of each slab alone, for up to three pairs of endings. The values are those of the pair with the highest work of separation less the cost of its two cuts, which is the potential's less what the bare slabs gain in DFT. Band edges are those of the unstrained bulk crystals in HSE06, plus any spin–orbit shift from r²SCAN in VASP, lined up by the atoms' potentials in each slab's middle, and followed to the interface along any field there.", "check_against_measurements": {"summary": "The valence offsets were compared with published measurements on 103 pairs, whatever face was measured, and the conduction offsets on 40, many of them derived from measured gaps. They were 0.91 and 0.93 eV off (root mean square). Half of the valence offsets were within 0.38 eV, but 19 missed by over 1 eV, and the worst by 3.9 eV. Sorted afterwards, those with a face that is said to be made neutral by a partly filled plane, or with a warning of a field, did no better than predicting no change, and those with a gap of over 6 eV were about 1.2 eV off. The work and the dipole are unchecked. About a fifth of the library was added after this comparison: most of its magnets, ordered alloys and semimetals, every crystal of over 24 atoms, and those with Pr, Nd or a noble gas.", "properties": {"valence offset": {"bar": "missed, with a mean error in a change of 0.92 eV, against a bar of 0.35 and 1.76 for predicting no change", "least_change_taken_as_resolved": "0.95 eV"}, "conduction offset": {"bar": "missed, with a mean error in a change of 0.70 eV, against a bar of 0.35 and 1.42 for predicting no change", "least_change_taken_as_resolved": "0.95 eV"}}}, "known_limit": "Our DFT code often warns that a k-mesh, which is shifted off Γ, lacks the crystal's symmetry. For 107 bulk crystals with that warning, the HSE06 gaps were within 0.1 eV of VASP's. Its effect on the slabs is untested.", "warnings": ["Nothing tests how far the two crystals would react in time, or whether this interface could be grown. Other faces, endings or oxygen contents can give very different values."], "caution": "Some of these results are doubtful; see the notes after them.", "substrate": {"formula": "Nb2O5", "space_group": "C2/c", "lattice_lengths_A": [12.77, 4.868, 5.545], "face": "(100)", "cells_in_the_ending": 1, "outer_planes_before_relaxing": "O₂, Nb₂ at 0.8 Å, O₂ at 1.2 Å, O₂ at 2.5 Å", "on_the_relaxed_bare_face": "each element's outermost atom lies at a depth of 0.0 Å for O and 0.9 Å for Nb", "hse06_gap_eV": 4.11, "r2scan_rvv10_gap_without_spin_orbit_coupling_eV": 3.09, "spin_orbit_coupling_included": true, "bare_ionisation_energy_eV": 8.82, "bare_electron_affinity_eV": 4.71}, "film": {"formula": "CaGeN2", "space_group": "I-42d", "lattice_lengths_A": [5.435, 5.435, 7.067], "face": "(100)", "cells_in_the_ending": 1, "outer_planes_before_relaxing": "N, N at 0.4 Å, Ca₂Ge₂ at 1.4 Å, N at 2.3 Å (the cut goes through a plane of N₂, and leaves it partly filled, with N)", "on_the_relaxed_bare_face": "each element's outermost atom lies at a depth of 0.0 Å for N, 0.4 Å for Ca and 0.9 Å for Ge", "note": "The lattice lengths are the unstrained crystal's, and the bare levels the strained film's.", "hse06_gap_eV": 4.01, "r2scan_rvv10_gap_without_spin_orbit_coupling_eV": 3.28, "spin_orbit_coupling_included": true, "bare_ionisation_energy_eV": 6.06, "bare_electron_affinity_eV": 2.05}, "fit": "2 cells of CaGeN₂(100) on 3 of Nb₂O₅(100), with [010] along [001], in 81.0 Å² and 238 atoms; the film is strained by +3.3% and +2.0% in the plane and −1.4% along its normal", "values": {"valence_offset_eV": 1.4, "conduction_offset_eV": 1.3, "work_of_separation_J_per_m2": 2.48, "shortest_distance_across_A": 1.81, "interface_dipole_eV": -1.36, "alignment": "staggered (type II), with the lower conduction edge in Nb₂O₅ and the higher valence edge in CaGeN₂"}, "standard_errors": {}, "definitions": {"valence_offset_eV": "The film's valence edge less the substrate's.", "conduction_offset_eV": "The film's conduction edge less the substrate's.", "work_of_separation_J_per_m2": "The energy to part the interface into two relaxed slabs, with the film still strained.", "shortest_distance_across_A": "The shortest distance between an atom of the substrate and one of the film.", "interface_dipole_eV": "How far joining raises the film's levels against the substrate's, from where a common vacuum level puts them."}, "search": ["the learned potential PET-MAD, with D3's dispersion, relaxed 32 placings of 2 pairs of endings, and has a work of separation of 2.43 J/m² for this one", "Nb₂O₅ ends, before relaxing and in one cell of its face, in O₂, Nb₂ at 0.8 Å, O₂ at 1.2 Å, O₂ at 2.5 Å", "CaGeN₂ ends, before relaxing and in one cell of its face, in N, N at 0.4 Å, Ca₂Ge₂ at 1.4 Å, N at 2.3 Å (the cut goes through a plane of N₂, and leaves it partly filled, with N)"], "other_endings": ["in the same DFT with CaGeN₂ ending in N, N at 0.4 Å, Ca₂Ge₂ at 1.8 Å, N at 2.7 Å (the cut goes through a plane of N₂, and leaves it partly filled, with N), which ranks 1.30 J/m² behind: valence offset +1.25 eV, conduction offset +1.15 eV, dipole −2.10 eV and work of separation 1.26 J/m², with a bare ionisation energy of 5.48 eV for CaGeN₂ and N–O nearest across (its joined cell's furthest atom, of N, moved 3.20 Å; less sure, for states deep in a bare slab's gap, a rearranged joined cell, a rearranged bare slab and the start of a reaction or of mixing)"], "bonding": "shortest distance across 1.81 Å (Ge–O, the film's atom first); contacts within 1.17 times their covalent radii and 0.7 Å of both atoms' shortest: Ge–O 2.5 per nm² at 1.81–1.86 Å, N–Nb 6.2 per nm² at 1.88–2.37 Å, Ca–O 9.9 per nm² at 2.10–2.45 Å", "structure": {"cell_A": [[0.0, 5.545, 0.0], [-14.604, 0.0, 0.0], [0.0, 0.0, 50.4]], "symbols": "O O Nb Nb O O O O O O Nb Nb O O O O Nb Nb O O O O O O Nb Nb O O O O Nb Nb O O O O O O Nb Nb O O O O Nb Nb O O O O O O Nb Nb O O O O Nb Nb O O O O O O Nb Nb O O O O Nb Nb O O O O O O Nb Nb O O O O Nb Nb O O O O O O Nb Nb O O O O Nb Nb O O O O O O Nb Nb O O O O Nb Nb O O O O O O Nb Nb O O N N Ca Ca Ge Ge N N N N Ca Ca Ge Ge N N N N Ca Ca Ge Ge N N N N Ca Ca Ge Ge N N N N Ca Ca Ge Ge N N N N Ca Ca Ge Ge N N N N Ca Ca Ge Ge N N N N Ca Ca Ge Ge N N N N Ca Ca Ge Ge N N N N Ca Ca Ge Ge N N N N Ca Ca Ge Ge N N N N Ca Ca Ge Ge N N N N Ca Ca Ge Ge N N N N Ca Ca Ge Ge N N", "substrate_atoms": 126, "positions_from_the_learned_potential_A": [[-9.59, 5.12, 6.87], [-5.01, 2.35, 6.87], [-8.66, 3.54, 7.67], [-5.95, 0.77, 7.67], [-7.41, 2.12, 7.65], [-7.2, 4.9, 7.65], [-5.38, 0.87, 9.46], [-9.22, 3.64, 9.46], [-7.02, 2.78, 10.8], [-7.58, 0.01, 10.8], [-6.05, 1.32, 11.2], [-8.55, 4.09, 11.2], [-5.22, 4.97, 12.0], [-9.38, 2.2, 12.0], [-6.95, 1.14, 13.1], [-7.65, 3.91, 13.1], [-6.13, 4.81, 13.91], [-8.48, 2.03, 13.91], [-5.14, 3.34, 14.29], [-9.46, 0.57, 14.29], [-7.79, 2.5, 15.63], [-6.82, 5.27, 15.63], [-9.46, 4.43, 16.97], [-5.14, 1.66, 16.97], [-8.48, 2.97, 17.35], [-6.13, 0.19, 17.35], [-7.65, 1.09, 18.17], [-6.95, 3.86, 18.17], [-9.38, 2.78, 19.28], [-5.23, 0.02, 19.29], [-8.57, 0.94, 20.06], [-6.04, 3.71, 20.17], [-7.59, 5.01, 20.44], [-7.03, 2.24, 20.46], [-5.56, 3.98, 22.08], [-9.15, 1.45, 21.92], [-7.0, 0.36, 22.83], [-7.39, 2.96, 23.97], [-6.12, 4.47, 23.85], [-8.38, 1.26, 23.62], [-2.84, 1.93, 25.41], [-9.65, 5.37, 24.12], [-4.73, 5.12, 6.87], [-0.14, 2.35, 6.87], [-3.79, 3.54, 7.67], [-1.09, 0.77, 7.67], [-2.54, 2.12, 7.65], [-2.33, 4.9, 7.65], [-0.51, 0.87, 9.46], [-4.36, 3.64, 9.46], [-2.15, 2.78, 10.8], [-2.72, 0.01, 10.8], [-1.18, 1.32, 11.2], [-3.68, 4.09, 11.2], [-0.35, 4.97, 12.0], [-4.52, 2.2, 12.0], [-2.08, 1.14, 13.1], [-2.79, 3.91, 13.1], [-1.26, 4.81, 13.91], [-3.61, 2.03, 13.91], [-0.28, 3.34, 14.29], [-4.59, 0.57, 14.29], [-2.92, 2.5, 15.63], [-1.95, 5.27, 15.63], [-4.59, 4.43, 16.97], [-0.28, 1.66, 16.97], [-3.61, 2.97, 17.35], [-1.26, 0.19, 17.35], [-2.79, 1.09, 18.17], [-2.08, 3.86, 18.17], [-4.53, 2.83, 19.3], [-0.38, 0.02, 19.24], [-3.66, 0.91, 20.01], [-1.16, 3.67, 20.03], [-2.75, 4.97, 20.48], [-2.13, 2.21, 20.48], [-0.45, 4.19, 21.69], [-4.32, 1.39, 21.76], [-1.82, 0.56, 23.13], [-2.95, 3.37, 23.14], [-1.34, 4.21, 23.41], [-3.39, 1.46, 23.38], [-14.58, 2.92, 23.91], [-4.59, 0.29, 24.15], [-14.46, 5.12, 6.87], [-9.88, 2.35, 6.87], [-13.53, 3.54, 7.67], [-10.82, 0.77, 7.67], [-12.27, 2.12, 7.65], [-12.07, 4.9, 7.65], [-10.25, 0.87, 9.46], [-14.09, 3.64, 9.46], [-11.89, 2.78, 10.8], [-12.45, 0.01, 10.8], [-10.92, 1.32, 11.2], [-13.42, 4.09, 11.2], [-10.09, 4.97, 12.0], [-14.25, 2.2, 12.0], [-11.82, 1.14, 13.1], [-12.52, 3.91, 13.1], [-11.0, 4.81, 13.91], [-13.35, 2.03, 13.91], [-10.01, 3.34, 14.29], [-14.33, 0.57, 14.29], [-12.66, 2.5, 15.63], [-11.68, 5.27, 15.63], [-14.33, 4.43, 16.97], [-10.01, 1.66, 16.97], [-13.35, 2.97, 17.35], [-11.0, 0.19, 17.35], [-12.52, 1.09, 18.17], [-11.82, 3.86, 18.17], [-14.24, 2.78, 19.25], [-10.08, 0.04, 19.29], [-13.44, 0.9, 20.06], [-10.93, 3.67, 20.09], [-12.44, 4.98, 20.42], [-11.9, 2.2, 20.49], [-10.29, 4.05, 21.84], [-14.11, 1.28, 21.77], [-12.52, 5.2, 23.14], [-11.66, 2.34, 23.53], [-11.12, 4.21, 23.6], [-13.33, 1.49, 23.54], [-9.51, 2.18, 25.47], [-1.38, 4.47, 25.26], [-7.34, 4.63, 43.53], [-4.98, 1.09, 43.46], [-7.07, 2.42, 43.04], [-2.04, 4.94, 42.58], [-4.11, 2.12, 42.32], [-5.88, 5.18, 42.64], [-4.68, 3.78, 41.88], [-2.83, 1.41, 41.27], [-6.31, 0.52, 41.03], [-1.01, 3.74, 40.78], [-4.07, 5.23, 39.93], [-5.95, 2.46, 39.83], [-7.5, 5.2, 39.87], [-2.0, 2.44, 39.88], [-1.08, 1.08, 38.98], [-6.66, 4.3, 38.48], [-2.99, 3.38, 38.59], [-4.81, 1.09, 38.11], [-7.56, 2.48, 37.2], [-2.06, 5.25, 37.2], [-3.9, 2.47, 37.2], [-5.72, 5.25, 37.2], [-4.81, 3.86, 36.29], [-2.98, 1.54, 35.87], [-6.64, 0.63, 35.87], [-1.16, 3.86, 35.43], [-3.91, 5.25, 34.52], [-5.71, 2.48, 34.52], [-7.55, 5.25, 34.53], [-2.07, 2.47, 34.52], [-1.16, 1.09, 33.61], [-6.63, 4.32, 33.19], [-2.99, 3.41, 33.19], [-4.81, 1.09, 32.75], [-7.56, 2.48, 31.85], [-2.06, 5.25, 31.84], [-3.9, 2.47, 31.85], [-5.72, 5.25, 31.84], [-4.81, 3.86, 30.94], [-2.95, 1.57, 30.51], [-6.58, 0.67, 30.53], [-1.1, 3.9, 29.97], [-4.16, 5.28, 29.24], [-5.78, 2.49, 29.18], [-7.57, 5.31, 29.23], [-2.1, 2.53, 29.13], [-1.15, 1.19, 28.18], [-6.54, 4.35, 28.03], [-3.23, 3.47, 27.93], [-4.88, 1.11, 27.3], [-7.43, 2.58, 26.37], [-2.62, 5.52, 26.59], [-4.08, 2.62, 26.54], [-5.94, 5.29, 26.59], [-5.21, 3.76, 25.64], [-7.23, 0.13, 25.34], [-0.03, 4.63, 43.53], [-12.28, 1.09, 43.46], [-14.37, 2.42, 43.04], [-9.34, 4.94, 42.58], [-11.41, 2.12, 42.32], [-13.19, 5.18, 42.64], [-11.98, 3.78, 41.88], [-10.13, 1.41, 41.27], [-13.61, 0.52, 41.03], [-8.31, 3.74, 40.78], [-11.38, 5.23, 39.93], [-13.25, 2.46, 39.83], [-0.2, 5.2, 39.87], [-9.3, 2.44, 39.88], [-8.38, 1.08, 38.98], [-13.96, 4.3, 38.48], [-10.29, 3.38, 38.59], [-12.11, 1.09, 38.11], [-0.26, 2.48, 37.2], [-9.37, 5.25, 37.2], [-11.2, 2.47, 37.2], [-13.02, 5.25, 37.2], [-12.11, 3.86, 36.29], [-10.28, 1.54, 35.87], [-13.94, 0.63, 35.87], [-8.46, 3.86, 35.43], [-11.21, 5.25, 34.52], [-13.02, 2.48, 34.52], [-0.25, 5.25, 34.53], [-9.37, 2.47, 34.52], [-8.46, 1.09, 33.61], [-13.93, 4.32, 33.19], [-10.29, 3.41, 33.19], [-12.11, 1.09, 32.75], [-0.26, 2.48, 31.85], [-9.37, 5.25, 31.84], [-11.2, 2.47, 31.85], [-13.02, 5.25, 31.84], [-12.11, 3.86, 30.94], [-10.21, 1.57, 30.54], [-13.92, 0.67, 30.49], [-8.4, 3.91, 30.17], [-11.25, 5.3, 29.19], [-13.05, 2.54, 29.06], [-0.21, 5.33, 29.08], [-9.3, 2.54, 29.22], [-8.32, 1.21, 28.31], [-13.67, 4.48, 27.84], [-10.17, 3.57, 27.96], [-11.72, 1.18, 27.3], [-0.49, 2.6, 26.15], [-9.48, 5.48, 26.42], [-10.92, 2.68, 26.55], [-12.8, 5.4, 26.48], [-11.69, 4.11, 25.64], [-13.74, 0.81, 25.26]], "relaxed_positions_A": [[-9.59, 5.12, 6.87], [-5.01, 2.35, 6.87], [-8.66, 3.54, 7.67], [-5.95, 0.77, 7.67], [-7.41, 2.12, 7.65], [-7.2, 4.9, 7.65], [-5.38, 0.87, 9.46], [-9.22, 3.64, 9.46], [-7.02, 2.78, 10.8], [-7.58, 0.01, 10.8], [-6.05, 1.32, 11.2], [-8.55, 4.09, 11.2], [-5.22, 4.97, 12.0], [-9.38, 2.2, 12.0], [-6.95, 1.14, 13.1], [-7.65, 3.91, 13.1], [-6.13, 4.81, 13.91], [-8.48, 2.03, 13.91], [-5.14, 3.34, 14.29], [-9.46, 0.57, 14.29], [-7.79, 2.5, 15.63], [-6.82, 5.27, 15.63], [-9.46, 4.43, 16.97], [-5.14, 1.66, 16.97], [-8.48, 2.97, 17.35], [-6.13, 0.19, 17.35], [-7.65, 1.09, 18.17], [-6.95, 3.86, 18.17], [-9.38, 2.78, 19.27], [-5.23, 0.02, 19.29], [-8.57, 0.95, 20.08], [-6.02, 3.72, 20.19], [-7.58, 5.02, 20.44], [-7.03, 2.25, 20.46], [-5.55, 4.0, 22.05], [-9.15, 1.45, 21.9], [-7.02, 0.36, 22.81], [-7.37, 2.96, 23.95], [-6.14, 4.51, 23.86], [-8.39, 1.28, 23.61], [-2.85, 1.95, 25.4], [-9.64, 5.39, 24.12], [-4.73, 5.12, 6.87], [-0.14, 2.35, 6.87], [-3.79, 3.54, 7.67], [-1.09, 0.77, 7.67], [-2.54, 2.12, 7.65], [-2.33, 4.9, 7.65], [-0.51, 0.87, 9.46], [-4.36, 3.64, 9.46], [-2.15, 2.78, 10.8], [-2.72, 0.01, 10.8], [-1.18, 1.32, 11.2], [-3.68, 4.09, 11.2], [-0.35, 4.97, 12.0], [-4.52, 2.2, 12.0], [-2.08, 1.14, 13.1], [-2.79, 3.91, 13.1], [-1.26, 4.81, 13.91], [-3.61, 2.03, 13.91], [-0.28, 3.34, 14.29], [-4.59, 0.57, 14.29], [-2.92, 2.5, 15.63], [-1.95, 5.27, 15.63], [-4.59, 4.43, 16.97], [-0.28, 1.66, 16.97], [-3.61, 2.97, 17.35], [-1.26, 0.19, 17.35], [-2.79, 1.09, 18.17], [-2.08, 3.86, 18.17], [-4.53, 2.83, 19.29], [-0.37, 0.02, 19.23], [-3.67, 0.92, 20.03], [-1.16, 3.69, 20.04], [-2.74, 4.99, 20.47], [-2.12, 2.21, 20.46], [-0.44, 4.19, 21.69], [-4.3, 1.42, 21.76], [-1.79, 0.59, 23.15], [-2.88, 3.38, 23.11], [-1.3, 4.25, 23.45], [-3.37, 1.48, 23.4], [-14.48, 3.02, 23.92], [-4.59, 0.32, 24.14], [-14.46, 5.12, 6.87], [-9.88, 2.35, 6.87], [-13.53, 3.54, 7.67], [-10.82, 0.77, 7.67], [-12.27, 2.12, 7.65], [-12.07, 4.9, 7.65], [-10.25, 0.87, 9.46], [-14.09, 3.64, 9.46], [-11.89, 2.78, 10.8], [-12.45, 0.01, 10.8], [-10.92, 1.32, 11.2], [-13.42, 4.09, 11.2], [-10.09, 4.97, 12.0], [-14.25, 2.2, 12.0], [-11.82, 1.14, 13.1], [-12.52, 3.91, 13.1], [-11.0, 4.81, 13.91], [-13.35, 2.03, 13.91], [-10.01, 3.34, 14.29], [-14.33, 0.57, 14.29], [-12.66, 2.5, 15.63], [-11.68, 5.27, 15.63], [-14.33, 4.43, 16.97], [-10.01, 1.66, 16.97], [-13.35, 2.97, 17.35], [-11.0, 0.19, 17.35], [-12.52, 1.09, 18.17], [-11.82, 3.86, 18.17], [-14.24, 2.78, 19.24], [-10.08, 0.04, 19.29], [-13.44, 0.91, 20.07], [-10.92, 3.68, 20.1], [-12.44, 4.99, 20.42], [-11.9, 2.21, 20.5], [-10.26, 4.05, 21.82], [-14.14, 1.3, 21.77], [-12.45, 5.26, 23.1], [-11.64, 2.35, 23.52], [-11.1, 4.23, 23.6], [-13.32, 1.53, 23.52], [-9.5, 2.21, 25.44], [-1.43, 4.43, 25.29], [-7.33, 4.65, 43.52], [-4.97, 1.11, 43.45], [-7.06, 2.44, 43.03], [-2.03, 4.96, 42.57], [-4.1, 2.14, 42.31], [-5.88, 5.21, 42.63], [-4.68, 3.81, 41.86], [-2.82, 1.43, 41.25], [-6.31, 0.54, 41.02], [-1.01, 3.76, 40.77], [-4.07, 5.25, 39.91], [-5.94, 2.49, 39.82], [-7.5, 5.22, 39.86], [-2.0, 2.46, 39.87], [-1.07, 1.1, 38.97], [-6.65, 4.32, 38.47], [-2.98, 3.4, 38.58], [-4.81, 1.11, 38.1], [-7.56, 2.5, 37.19], [-2.06, 5.27, 37.19], [-3.9, 2.5, 37.19], [-5.72, 5.27, 37.19], [-4.81, 3.88, 36.28], [-2.98, 1.57, 35.85], [-6.64, 0.66, 35.86], [-1.16, 3.88, 35.42], [-3.91, 5.27, 34.51], [-5.71, 2.5, 34.51], [-7.55, 5.27, 34.51], [-2.06, 2.5, 34.51], [-1.16, 1.11, 33.6], [-6.63, 4.34, 33.18], [-2.99, 3.43, 33.18], [-4.81, 1.11, 32.74], [-7.56, 2.5, 31.83], [-2.06, 5.27, 31.83], [-3.9, 2.5, 31.83], [-5.72, 5.27, 31.83], [-4.81, 3.88, 30.92], [-2.96, 1.59, 30.48], [-6.57, 0.69, 30.51], [-1.1, 3.93, 29.96], [-4.16, 5.31, 29.25], [-5.76, 2.52, 29.19], [-7.57, 5.33, 29.22], [-2.09, 2.56, 29.12], [-1.13, 1.23, 28.16], [-6.55, 4.37, 28.01], [-3.23, 3.51, 27.92], [-4.88, 1.14, 27.28], [-7.42, 2.58, 26.38], [-2.6, 5.56, 26.61], [-4.08, 2.65, 26.53], [-5.93, 5.31, 26.59], [-5.2, 3.79, 25.61], [-7.22, 0.13, 25.32], [-0.03, 4.65, 43.52], [-12.27, 1.11, 43.45], [-14.37, 2.44, 43.03], [-9.33, 4.96, 42.57], [-11.4, 2.14, 42.31], [-13.18, 5.21, 42.63], [-11.98, 3.81, 41.86], [-10.13, 1.43, 41.25], [-13.61, 0.54, 41.02], [-8.31, 3.76, 40.77], [-11.37, 5.25, 39.91], [-13.25, 2.49, 39.82], [-0.19, 5.22, 39.86], [-9.3, 2.46, 39.87], [-8.37, 1.1, 38.97], [-13.96, 4.32, 38.47], [-10.29, 3.4, 38.58], [-12.11, 1.11, 38.1], [-0.25, 2.5, 37.19], [-9.36, 5.27, 37.19], [-11.2, 2.5, 37.19], [-13.02, 5.27, 37.19], [-12.11, 3.88, 36.28], [-10.28, 1.57, 35.85], [-13.94, 0.66, 35.86], [-8.46, 3.88, 35.42], [-11.21, 5.27, 34.51], [-13.01, 2.5, 34.51], [-0.25, 5.27, 34.51], [-9.37, 2.5, 34.51], [-8.46, 1.11, 33.6], [-13.93, 4.34, 33.18], [-10.29, 3.43, 33.18], [-12.11, 1.11, 32.74], [-0.25, 2.5, 31.83], [-9.36, 5.27, 31.83], [-11.2, 2.5, 31.83], [-13.02, 5.27, 31.83], [-12.11, 3.88, 30.92], [-10.22, 1.59, 30.52], [-13.9, 0.69, 30.46], [-8.4, 3.93, 30.15], [-11.26, 5.33, 29.19], [-13.04, 2.57, 29.06], [-0.21, 5.35, 29.06], [-9.3, 2.56, 29.21], [-8.33, 1.23, 28.28], [-13.68, 4.49, 27.8], [-10.18, 3.6, 27.94], [-11.74, 1.2, 27.27], [-0.42, 2.63, 26.18], [-9.49, 5.51, 26.42], [-10.92, 2.7, 26.54], [-12.81, 5.42, 26.45], [-11.69, 4.13, 25.61], [-13.78, 0.78, 25.19]], "largest_force_eV_per_A": 0.066}, "notes_on_the_results": {"warnings": ["Alone, the slab of Nb₂O₅ has states deep in its gap, as a face that isn't fully reconstructed does. Its bare levels, the dipole and the work may therefore be far from a real surface's, and so may the line-up where the crystals hardly bond.", "Alone, the slab of CaGeN₂ has states deep in its gap, as a face that isn't fully reconstructed does. Its bare levels, the dipole and the work may therefore be far from a real surface's, and so may the line-up where the crystals hardly bond.", "The joined cell has rearranged, moving an atom of O in Nb₂O₅ by 2.7 Å, and another search could end elsewhere.", "The crystals have begun to react or mix, and the values include that. These atoms have lost at least half of their shortest bonds to their own crystal, and are bonded to the other: 2 O of Nb₂O₅ (from Nb to Ge) and 1 O of Nb₂O₅ (from Nb to Ca)."]}, "run_times": ["structure search with the learned potential PET-MAD and D3 (238 atoms): 852 s on 16 vCPUs (AMD EPYC).", "r²SCAN+rVV10 potentials and edges of a bulk crystal in our DFT code, 2 runs (8 to 14 atoms): 5 to 8 s each on 16 vCPUs (AMD EPYC, Intel Xeon).", "HSE06 band edges of a bulk crystal in our DFT code, 2 runs (8 to 14 atoms): 9 to 19 s each on 16 vCPUs (Intel Xeon).", "r²SCAN+rVV10 relaxation of a slab in our DFT code, 5 runs (112 to 238 atoms): 203 to 2,778 s each on 16 vCPUs (Intel Xeon).", "r²SCAN+rVV10 single point of a slab in our DFT code, 5 runs (112 to 238 atoms): 69 to 566 s each on 16 vCPUs (AMD EPYC, Intel Xeon)."]}